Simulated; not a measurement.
{"formula": "Ca3SeO6", "space_group": "P2_1/c", "property": "band gap", "method": {"name": "HSE06, without phonons or spin–orbit coupling, but for the values that name the coupling", "program": "dft", "known_error": "In our tests on crystals other than halides to which it gave 4 to 6 eV, HSE06 missed 14 measured band gaps by 0.4 eV on average, nearly always too narrow, and 28 edges of absorption by as much, either way."}, "notes": ["Coordinates of k are in the reciprocal axes of the conventional cell."], "structure": {"cell": {"a": 5.455, "b": 5.657, "c": 9.547, "beta": 125.02}, "sites": [["Ca", "2a", 0, 0, 0], ["Ca", "4e", 0.2328, 0.0532, 0.7474], ["Se", "2d", 0.5, 0, 0.5], ["O", "4e", 0.1885, 0.1764, 0.4562], ["O", "4e", 0.2712, 0.736, 0.4404], ["O", "4e", 0.3786, 0.0405, 0.2814]], "relaxed_in": "r²SCAN", "starting_structure": "a guess, made by putting other elements into another crystal's structure, and relaxing or resizing it with learned potentials"}, "values": {"band_gap_eV": 4.81, "gap_type": "indirect", "valence_top_at": "zone-boundary point k = (0, 0.5, 0.5)", "conduction_bottom_at": "Γ", "least_direct_gap_eV": 5.02, "least_direct_gap_at": "Γ", "band_gap_with_spin_orbit_eV": 4.81}, "ground_state": {"method": "r²SCAN", "program": "dft", "energy_above_hull_meV_per_atom": 9, "band_gap_eV": 3.49, "magnetic_order": "none"}, "notes_on_the_results": {"notes": ["Spin–orbit coupling doesn't change the gap in r²SCAN on this structure, and so is taken not to change HSE06's."]}, "run_times": {"this_property": ["HSE06 single point with band energies (20 atoms, 24 k-points, bands at 4 k-points): 17 s on 16 vCPUs (AMD EPYC).", "r²SCAN+SOC single point with band energies (20 atoms, 36 k-points, with a search for the band edges over many further k-points): 14 s on 16 vCPUs (AMD EPYC).", "Together these used 8.3 vCPU-minutes.", "Of these, the runs added for a study of the band edges with spin–orbit coupling (methods run: r²SCAN+SOC) used 3.7 vCPU-minutes.", "A calculation may also rest on runs that weren't added for it."]}}